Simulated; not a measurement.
{"series": "Pairs of Sr on a site of Hf with a defect on a site of O in polar Hf0.5Zr0.5O2 with its cations ordered, at the charge -1", "what_changes": "the partner", "about": "These values are gathered from the members' own records, and the series may have further members that aren't given here. A pair of members is compared in the methods that have both. The methods disagree on it if two put it in opposite orders, each by more than any stated margin, and it's otherwise too close to tell if one is within that margin. Signs are counted likewise. A percentage is null where the mean size is within the margin. Agreement between methods doesn't show that they're right.", "quantities": [{"quantity": "the relaxation volume with the Fermi level tied to the valence band's edge, in Å³", "methods_and_checks": ["Plane-wave PAW DFT, from supercells' stresses, with each method on its own lattice. Against measurements, and as a share of their mean size, HSE06 missed the volumes of 12 dopants in Si, Ge, GaAs and diamond by 20% on average, the pressure shifts of 16 levels in Si, Ge, GaAs and InP by 19%, and the traceless dipoles of 6 defects in Si and diamond by 26%, with every clear sign right. Most of those levels' shifts are largely the band's own. No other host was checked, and so no oxide or nitride."], "members": [{"member": "C on a site of O", "HSE06": 16.9, "DD-r²SCAN": 16.8, "r²SCAN": 17.1}, {"member": "F on a site of O", "HSE06": 13.3, "DD-r²SCAN": 13.2, "r²SCAN": 13.5}, {"member": "a vacancy of O", "HSE06": 9.6, "DD-r²SCAN": 9.7, "r²SCAN": 9.9}], "agreement": {"margin": 0.7, "all methods": {"on_each_member's_sign": {"agree": 3, "disagree": 0}, "on_each_pair's_order": {"agree": 3, "disagree": 0}}, "DD-r²SCAN against HSE06": {"on_each_member's_sign": {"agree": 3, "disagree": 0}, "on_each_pair's_order": {"agree": 3, "disagree": 0}, "mean_difference": -0.0333, "mean_absolute_difference_as_percent_of_the_mean_size": 0.8, "mean_absolute_difference_in_changes_between_members_as_percent_of_their_mean_size": 2.7}, "r²SCAN against HSE06": {"on_each_member's_sign": {"agree": 3, "disagree": 0}, "on_each_pair's_order": {"agree": 3, "disagree": 0}, "mean_difference": 0.233, "mean_absolute_difference_as_percent_of_the_mean_size": 1.8, "mean_absolute_difference_in_changes_between_members_as_percent_of_their_mean_size": 1.4}}}]}